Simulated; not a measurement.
{"series": "Core-level shifts of S in wurtzite GaN", "what_changes": "its site, its partner and the charge", "about": "These values are gathered from the members' own records, and the series may have further members that aren't given here. A pair of members is compared in the methods that have both. The methods disagree on it if two put it in opposite orders, each by more than any stated margin, and it's otherwise too close to tell if one is within that margin. Signs are counted likewise. A percentage is null where the mean size is within the margin. Agreement between methods doesn't show that they're right.", "quantities": [{"quantity": "its S 2p shift, against the line of S_N(+1) in the same crystal, in eV", "methods_and_checks": ["Each is a ΔSCF shift in VASP, with a whole core hole, on r²SCAN's structure in a cell of 156 sites, and is positive for a higher binding energy. A small v is a vacancy. This method missed its lab check: r²SCAN's shifts of hosts' atoms were a mean 56% off those measured for the same bonds at surfaces, at interfaces and in films, mostly too large at charged defects and too small at neutral ones, and its shifts of guests were 89% off. That of Si–H in silicon had the wrong sign, and no metal's line was checked. In our tests on a few gas molecules, the frozen core of this PAW file for S made S 2p shifts about 6% larger than all-electron ΔSCF's in PySCF."], "members": [{"member": "B_Ga–S_N(+1)", "note": "The S has 1 B at 2.08 Å and 3 Ga at 2.27 to 2.28 Å.", "r²SCAN": -0.14, "HSE06": -0.14, "PBEsol": -0.11}, {"member": "Be_Ga–S_N(0)", "note": "The S has 1 Be at 2.14 Å and 3 Ga at 2.24 to 2.25 Å.", "r²SCAN": -0.74, "HSE06": -0.76, "PBEsol": -0.7}, {"member": "Ca_Ga–S_N(0)", "note": "The S has 3 Ga at 2.23 Å and 1 Ca at 2.53 Å.", "r²SCAN": -0.77, "HSE06": -0.78, "PBEsol": -0.75}, {"member": "Cd_Ga–S_N(0)", "note": "The S has 3 Ga at 2.22 to 2.23 Å and 1 Cd at 2.42 Å.", "r²SCAN": -0.74, "HSE06": -0.75, "PBEsol": -0.72}, {"member": "F_N–S_N(+1)", "note": "The S has 4 Ga at 2.26 to 2.38 Å.", "r²SCAN": -0.17, "HSE06": -0.18, "PBEsol": -0.17}, {"member": "Li_Ga–S_N(-1)", "note": "The S has 1 Li at 2.22 Å and 3 Ga at 2.22 to 2.23 Å.", "r²SCAN": -1.36, "HSE06": -1.38, "PBEsol": -1.31}, {"member": "Mg_Ga–S_N(0)", "note": "The S has 3 Ga at 2.23 to 2.24 Å and 1 Mg at 2.36 Å.", "r²SCAN": -0.73, "HSE06": -0.75, "PBEsol": -0.71}, {"member": "P_N–S_N(+1)", "note": "The S has 4 Ga at 2.23 to 2.27 Å.", "r²SCAN": -0.04, "HSE06": -0.04, "PBEsol": -0.04}, {"member": "S_N–F_i(0)", "note": "The S has 4 Ga at 2.17 to 2.33 Å and 1 F at 2.34 Å.", "r²SCAN": -0.7, "HSE06": -0.71, "PBEsol": -0.67}, {"member": "S_N–H_i(0)", "note": "The S has 4 Ga at 2.24 to 2.35 Å.", "r²SCAN": -0.56, "HSE06": -0.57, "PBEsol": -0.55}, {"member": "S_N–N_i(0)", "note": "The S has 4 Ga at 2.24 to 2.46 Å. The two parts aren't bonded to each other, but lie on opposite sides of one Ga.", "r²SCAN": -0.65, "HSE06": -0.67, "PBEsol": -0.64}, {"member": "S_N–Sc_Ga(+1)", "note": "The S has 3 Ga at 2.25 to 2.26 Å and 1 Sc at 2.48 Å.", "r²SCAN": -0.25, "HSE06": -0.24, "PBEsol": -0.24}, {"member": "S_N–Zn_Ga(0)", "note": "The S has 3 Ga at 2.23 to 2.24 Å and 1 Zn at 2.27 Å.", "r²SCAN": -0.7, "HSE06": -0.72, "PBEsol": -0.68}, {"member": "S_N–v_Ga(-2)", "note": "The S has 3 Ga at 2.24 to 2.25 Å.", "r²SCAN": -1.89, "HSE06": -1.91, "PBEsol": -1.81}, {"member": "S_N–v_N(0)", "note": "The S has 4 Ga at 2.26 to 2.40 Å.", "r²SCAN": -0.48, "HSE06": -0.48, "PBEsol": -0.47}], "agreement": {"margin": 0.1, "all methods": {"on_each_member's_sign": {"agree": 14, "disagree": 0, "too_close_to_tell": 1}, "on_each_pair's_order": {"agree": 79, "disagree": 0, "too_close_to_tell": 26}}, "HSE06 against r²SCAN": {"on_each_member's_sign": {"agree": 14, "disagree": 0, "too_close_to_tell": 1}, "on_each_pair's_order": {"agree": 79, "disagree": 0, "too_close_to_tell": 26}, "mean_difference": -0.0107, "mean_absolute_difference_as_percent_of_the_mean_size": 1.8, "mean_absolute_difference_in_changes_between_members_as_percent_of_their_mean_size": 2.1}, "PBEsol against r²SCAN": {"on_each_member's_sign": {"agree": 14, "disagree": 0, "too_close_to_tell": 1}, "on_each_pair's_order": {"agree": 80, "disagree": 0, "too_close_to_tell": 25}, "mean_difference": 0.0233, "mean_absolute_difference_as_percent_of_the_mean_size": 3.5, "mean_absolute_difference_in_changes_between_members_as_percent_of_their_mean_size": 4.4}}}]}